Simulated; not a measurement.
{"material": "Fd-3m Ge(111) on P-3m1 CaZn₂As₂(0001)", "family": "junctions of semiconductors and insulators", "design": {"substrate": "CaZn2As2", "film": "Ge", "fit": 1}, "method": "One abrupt interface between two stoichiometric slabs in vacuum, at 0 K, with the film strained to the substrate. Indices are on the axes of each space group's standard setting. Each crystal was relaxed beforehand in r²SCAN+rVV10 in VASP. The learned potential PET-MAD ranked its faces and endings, and with D3 chose the arrangement, and but for magnetic metals and some other magnets set the film's thinning and inner displacements and each slab's far face, which DFT holds as they are. r²SCAN+rVV10 in our DFT code (PAW, 480 eV, dipole correction) relaxed up to 6 Å on each side of the interface, and the same atoms of each slab alone, for up to three pairs of endings. The values are those of the pair with the highest work of separation less the cost of its two cuts, which is the potential's less what the bare slabs gain in DFT. A bare slab of diamond, Si, Ge or SiC is then run again, as a single point, from parallel spins on its atoms that lack a fourth neighbour. If that lowers it by over 0.02 J/m², the joined cell is run from the same start. A cell that spin lowers by over 0.005 J/m², and leaves with a force of over 0.3 eV/Å, is relaxed again with it, and each cell's lowest state counts. That is done for the first pair of endings, and for any other that trails it by less than the first's bare slabs gain plus 0.15 J/m², and their ranking then counts each joined cell's gain too. Band edges are those of the unstrained bulk crystals in HSE06, plus any spin–orbit shift, lined up by the atoms' potentials in each slab's middle, and followed to the interface along any field there. The spin–orbit shifts of CaZn₂As₂ and Ge are from r²SCAN in VASP.", "check_against_measurements": {"summary": "The valence offsets were compared with published measurements on 103 pairs, whatever face was measured, and the conduction offsets on 40, many of them derived from measured gaps. They were 0.91 and 0.93 eV off (root mean square). Half of the valence offsets were within 0.38 eV, but 19 missed by over 1 eV, and the worst by 3.9 eV. Sorted afterwards, those with a face that is said to be made neutral by a partly filled plane, or with a warning of a field, did no better than predicting no change, and those with a gap of over 6 eV were about 1.2 eV off. The work and the dipole are unchecked. About a fifth of the library was added after this comparison: most of its magnets, ordered alloys and semimetals, every crystal of over 24 atoms, and those with Pr, Nd or a noble gas.", "properties": {"valence offset": {"bar": "missed, with a mean error in a change of 0.92 eV, against a bar of 0.35 and 1.76 for predicting no change", "least_change_taken_as_resolved": "0.95 eV"}, "conduction offset": {"bar": "missed, with a mean error in a change of 0.70 eV, against a bar of 0.35 and 1.42 for predicting no change", "least_change_taken_as_resolved": "0.95 eV"}}}, "known_limit": "Our DFT code often warns that a k-mesh, which is shifted off Γ, lacks the crystal's symmetry. For 107 bulk crystals with that warning, the HSE06 gaps were within 0.1 eV of VASP's. Its effect on the slabs is untested.", "warnings": ["Nothing tests how far the two crystals would react in time, or whether this interface could be grown. Other faces, endings or oxygen contents can give very different values."], "caution": "Some of these results are doubtful; see the notes after them.", "substrate": {"formula": "CaZn2As2", "space_group": "P-3m1", "lattice_lengths_A": [4.134, 4.134, 6.963], "face": "(0001)", "cells_in_the_ending": 1, "outer_planes_before_relaxing": "Zn, As at 0.8 Å, Ca at 2.6 Å", "on_the_relaxed_bare_face": "each element's outermost atom lies at a depth of 0.0 Å for Zn, 0.4 Å for As and 2.3 Å for Ca", "hse06_gap_eV": 1.21, "r2scan_rvv10_gap_without_spin_orbit_coupling_eV": 0.89, "spin_orbit_coupling_included": true, "bare_ionisation_energy_eV": 4.55, "bare_electron_affinity_eV": 3.34}, "film": {"formula": "Ge", "space_group": "Fd-3m", "lattice_lengths_A": [5.658, 5.658, 5.658], "face": "(111)", "cells_in_the_ending": 1, "outer_planes_before_relaxing": "Ge, Ge at 0.8 Å", "note": "The lattice lengths are the unstrained crystal's, and the bare levels the strained film's.", "hse06_gap_eV": 0.67, "r2scan_rvv10_gap_without_spin_orbit_coupling_eV": 0.44, "spin_orbit_coupling_included": true, "bare_ionisation_energy_eV": 4.67, "bare_electron_affinity_eV": 4.0}, "fit": "1 cell of Ge(111) on 1 of CaZn₂As₂(0001), with [01-1] along [11-20], in 14.8 Å² and 35 atoms; the film is strained by +3.3% and +3.3% in the plane and −1.6% along its normal", "values": {"valence_offset_eV": 0.05, "conduction_offset_eV": -0.49, "work_of_separation_J_per_m2": 1.2, "shortest_distance_across_A": 2.48, "interface_dipole_eV": 0.17, "alignment": "between types I and II, as the two valence edges are nearly level"}, "standard_errors": {}, "definitions": {"valence_offset_eV": "The film's valence edge less the substrate's.", "conduction_offset_eV": "The film's conduction edge less the substrate's.", "work_of_separation_J_per_m2": "The energy to part the interface into two relaxed slabs, with the film still strained.", "shortest_distance_across_A": "The shortest distance between an atom of the substrate and one of the film.", "interface_dipole_eV": "How far joining raises the film's levels against the substrate's, from where a common vacuum level puts them."}, "search": ["the learned potential PET-MAD, with D3's dispersion, relaxed 32 placings, and has a work of separation of 1.34 J/m² for this one", "CaZn₂As₂ ends, before relaxing and in one cell of its face, in Zn, As at 0.8 Å, Ca at 2.6 Å", "Ge ends, before relaxing and in one cell of its face, in Ge, Ge at 0.8 Å", "the far face of Ge, away from the interface, is capped with hydrogen, which the count of atoms includes"], "other_endings": [], "bonding": "shortest distance across 2.48 Å (Ge–Zn, the film's atom first); contacts within 1.17 times their covalent radii and 0.7 Å of both atoms' shortest: Ge–Zn 6.8 per nm² at 2.48 Å", "structure": {"cell_A": [[4.134, 0.0, 0.0], [-2.067, 3.58, 0.0], [0.0, 0.0, 64.0]], "symbols": "Zn As Ca As Zn Zn As Ca As Zn Zn As Ca As Zn Zn As Ca As Zn Ge Ge Ge Ge Ge Ge Ge Ge Ge Ge Ge Ge Ge Ge H", "substrate_atoms": 20, "positions_from_the_learned_potential_A": [[2.07, 1.19, 7.13], [-0.0, 2.39, 7.51], [0.0, 0.0, 9.45], [2.07, 1.19, 11.25], [0.0, 2.39, 12.01], [2.07, 1.19, 13.83], [0.0, 2.39, 14.6], [0.0, 0.0, 16.4], [2.07, 1.19, 18.2], [0.0, 2.39, 18.98], [2.07, 1.19, 20.79], [0.0, 2.39, 21.56], [0.0, 0.0, 23.37], [2.07, 1.19, 25.17], [0.0, 2.39, 25.94], [2.07, 1.19, 27.75], [-0.0, 2.39, 28.5], [-0.0, 0.0, 30.36], [2.07, 1.19, 32.13], [-0.0, 2.39, 32.8], [-2.06, 3.57, 55.32], [0.01, 2.38, 54.6], [0.01, 2.38, 52.15], [2.08, 1.19, 51.38], [2.08, 1.18, 48.92], [-2.06, 3.57, 48.16], [-2.06, 3.57, 45.71], [0.01, 2.38, 44.95], [0.01, 2.38, 42.49], [2.08, 1.18, 41.73], [2.08, 1.18, 39.28], [-2.06, 3.57, 38.49], [-2.05, 3.57, 36.03], [0.02, 2.37, 35.26], [-2.05, 3.57, 56.87]], "relaxed_positions_A": [[2.07, 1.19, 7.13], [-0.0, 2.39, 7.51], [0.0, 0.0, 9.45], [2.07, 1.19, 11.25], [0.0, 2.39, 12.01], [2.07, 1.19, 13.83], [0.0, 2.39, 14.6], [0.0, 0.0, 16.4], [2.07, 1.19, 18.2], [0.0, 2.39, 18.98], [2.07, 1.19, 20.79], [0.0, 2.39, 21.56], [0.0, 0.0, 23.37], [2.07, 1.19, 25.17], [0.0, 2.39, 25.94], [2.07, 1.19, 27.75], [0.0, 2.38, 28.51], [0.0, -0.0, 30.35], [2.07, 1.19, 32.16], [0.01, 2.38, 32.8], [-2.05, 3.57, 55.33], [0.02, 2.38, 54.6], [0.02, 2.38, 52.15], [2.08, 1.18, 51.38], [2.08, 1.18, 48.93], [-2.05, 3.57, 48.16], [-2.05, 3.57, 45.71], [0.01, 2.37, 44.95], [0.02, 2.37, 42.5], [2.08, 1.18, 41.73], [2.08, 1.18, 39.27], [-2.05, 3.56, 38.5], [-2.05, 3.57, 36.02], [0.01, 2.38, 35.28], [-2.05, 3.57, 56.87]], "largest_force_eV_per_A": 0.016}, "spins_of_the_dangling_bonds": ["from a start with parallel spins, and in our DFT code's spheres, the one atom with a dangling bond on Ge's joining face keeps 0.22 µB when it's bare, and next to none in the joined cell", "spin on the dangling bonds of its joining face lowers Ge's bare slab by 0.11 J/m²", "starting the dangling bonds with spin lowers the joined cell by next to nothing"], "notes_on_the_results": {"warnings": ["Alone, the slab of Ge has states deep in its gap, as a face that isn't fully reconstructed does. Its bare levels, the dipole and the work may therefore be far from a real surface's, and so may the line-up where the crystals hardly bond.", "The joined cell has next to no gap in r²SCAN, so the offsets depend on how the states there are filled.", "The dangling bonds' spins were started only in the collinear ways that the method names, on structures that were found without them. r²SCAN often favours magnetism too much, and the real face may have none."]}, "run_times": ["structure search with the learned potential PET-MAD and D3 (35 atoms): 96 s on 16 vCPUs (AMD EPYC).", "r²SCAN+rVV10 potentials and edges of a bulk crystal in our DFT code, 2 runs (2 to 5 atoms): 3 to 8 s each on 16 vCPUs (AMD EPYC, Intel Xeon).", "HSE06 band edges of a bulk crystal in our DFT code, 2 runs (2 to 5 atoms): 4 to 12 s each on 16 vCPUs (AMD EPYC, Intel Xeon).", "r²SCAN+rVV10 relaxation of a slab in our DFT code, 3 runs (15 to 35 atoms): 19 to 73 s each on 16 vCPUs (AMD EPYC).", "r²SCAN+rVV10 single point of a slab in our DFT code, 3 runs (15 to 35 atoms): 15 to 44 s each on 16 vCPUs (AMD EPYC).", "r²SCAN+rVV10 single point of a slab, from further starts of its spins, in our DFT code, 2 runs (15 to 35 atoms): 26 to 234 s each on 16 vCPUs (Intel Xeon).", "HSE06 band edges of CaZn₂As₂, at listed points and over the zone, in our DFT code (5 atoms): 13 s on 16 vCPUs (AMD EPYC).", "HSE06 band edges of Ge, at listed points and over the zone, in our DFT code (2 atoms): 8 s on 16 vCPUs (AMD EPYC)."]}